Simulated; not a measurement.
{"formula": "FrLaF4", "space_group": "Pnma", "property": "phonon spectrum", "method": {"name": "harmonic phonons by finite displacements in r²SCAN", "program": "The DFT code for the forces and phonopy 4.13 for the interpolation, with our own scripts for the force constants and sums", "known_error": "In our tests of r²SCAN on insulators without moments, the highest optical frequency at Γ, without any longitudinal shift, was typically 1.3% from the measured one (91 crystals) and the entropy at 298 K 1.2% (62), with nine in ten within about 6 and 4%, but one soft polar mode was 30% too low."}, "notes": ["The force constants are from frozen waves at 8 distinct wavevectors, on a superlattice that is at least 7 Å across.", "The LO–TO splitting is from Born charges and ε∞ found by perturbation theory with r²SCAN.", "The optical frequencies at Γ are without the shift of the longitudinal modes.", "On a superlattice under 10 Å across the displacements may be off by 5% or more, since it has few of the long waves on which they rest.", "The sums over the modes are given whether or not the crystal survives to each temperature, and leave out anharmonicity and thermal expansion.", "An instability between the calculated wavevectors could be missed, as could a weak one to a uniform strain.", "The Debye temperature is that of a Debye spectrum with the same mean frequency, and can lie far from the usual one, which rests on the sound waves.", "The dispersion's lines are in the reciprocal axes of the conventional cell, and run from Γ up to the wave that doubles the primitive cell. A point with * is interpolated, which is least sure for the lowest branches, and can make a real mode imaginary. At ζ = 0 the longitudinal modes have their shift for that direction. On a superlattice under 10 Å across, a low mode with * can be off by half or more, as one was in our test of HfVGe.", "Wavevectors q are in the reciprocal axes of the conventional cell.", "The vibrations are calculated without spin–orbit coupling, which can shift them with such heavy atoms.", "The remaining notes are on the crystal's structure and ground state.", "Nearly all the compounds of Fr from which the hull is built are copies of like elements' compounds, so a missing competing phase is likelier than usual.", "The gap of a halide in r²SCAN is typically 25 to 35% too narrow, by our tests.", "With spin–orbit coupling a gap in r²SCAN is usually too narrow, so it needn't be nearer the real one than the gap without."], "values": {"has_imaginary_modes": false, "highest_frequency_cm-1": 407, "optical_frequencies_at_gamma_cm-1": [27, 28, 30, 34, 40, 42, 43, 54, 58, 60, 66, 72, 80, 81, 84, 85, 97, 103, 108, 127, 132, 140, 142, 164, 165, 169, 175, 175, 175, 179, 181, 188, 190, 192, 195, 198, 198, 199, 199, 210, 214, 216, 216, 223, 240, 250, 257, 257, 258, 258, 259, 260, 260, 261, 263, 275, 281, 291, 293, 294, 301, 302, 313, 313, 382, 382, 388, 390, 403], "highest_longitudinal_frequency_at_gamma_cm-1": 407, "frequencies_at_zone_boundary_cm-1": {"q = (0, 0, 1/2)": [15, 15, 21, 21, 30, 30, 31, 31, 40, 40, 58, 58, 64, 64, 79, 79, 85, 85, 93, 93, 107, 107, 129, 129, 142, 142, 165, 165, 172, 172, 175, 175, 180, 180, 191, 191, 195, 195, 196, 196, 199, 199, 213, 213, 216, 216, 230, 230, 257, 257, 258, 258, 259, 259, 260, 260, 263, 263, 282, 282, 292, 292, 302, 302, 313, 313, 382, 382, 385, 385, 405, 405], "q = (1/2, 0, 0)": [27, 27, 27, 27, 43, 43, 46, 46, 53, 53, 58, 58, 63, 63, 66, 66, 83, 83, 91, 91, 114, 114, 115, 115, 143, 143, 151, 151, 164, 164, 175, 175, 183, 183, 185, 185, 192, 192, 198, 198, 208, 208, 222, 222, 231, 231, 241, 241, 249, 249, 258, 258, 259, 259, 265, 265, 276, 276, 284, 284, 302, 302, 304, 304, 325, 325, 330, 330, 386, 386, 405, 405], "q = (1/2, 0, 1/2)": [27, 27, 27, 27, 44, 44, 45, 45, 53, 53, 57, 57, 63, 63, 66, 66, 83, 83, 90, 90, 114, 114, 115, 115, 143, 143, 152, 152, 164, 164, 175, 175, 183, 183, 185, 185, 194, 194, 197, 197, 208, 208, 222, 222, 228, 228, 244, 244, 247, 247, 258, 258, 259, 259, 269, 269, 278, 278, 279, 279, 302, 302, 304, 304, 325, 325, 331, 331, 386, 386, 405, 405], "q = (1/2, 1/2, 1/2)": [42, 42, 42, 42, 66, 66, 66, 66, 68, 68, 68, 68, 98, 98, 98, 98, 107, 107, 107, 107, 131, 131, 131, 131, 143, 143, 143, 143, 158, 158, 158, 158, 176, 176, 176, 176, 195, 195, 195, 195, 209, 209, 209, 209, 232, 232, 232, 232, 255, 255, 255, 255, 263, 263, 263, 263, 277, 277, 277, 277, 293, 293, 293, 293, 312, 312, 312, 312, 386, 386, 386, 386], "q = (1/2, 1/2, 0)": [42, 42, 42, 42, 67, 67, 67, 67, 68, 68, 68, 68, 99, 99, 99, 99, 107, 107, 107, 107, 131, 131, 131, 131, 143, 143, 143, 143, 158, 158, 158, 158, 176, 176, 176, 176, 195, 195, 195, 195, 209, 209, 209, 209, 232, 232, 232, 232, 255, 255, 255, 255, 262, 262, 262, 262, 276, 276, 276, 276, 293, 293, 293, 293, 312, 312, 312, 312, 386, 386, 386, 386], "q = (0, 1/2, 1/2)": [45, 45, 46, 46, 54, 54, 64, 64, 71, 71, 79, 79, 102, 102, 106, 106, 108, 108, 109, 109, 136, 136, 136, 136, 143, 143, 145, 145, 159, 159, 160, 160, 172, 172, 173, 173, 190, 190, 192, 192, 205, 205, 208, 208, 229, 229, 230, 230, 248, 248, 258, 258, 266, 266, 266, 266, 275, 275, 276, 276, 292, 292, 303, 303, 307, 307, 312, 312, 387, 387, 389, 389], "q = (0, 1/2, 0)": [45, 45, 46, 46, 54, 54, 64, 64, 71, 71, 79, 79, 102, 102, 106, 106, 108, 108, 109, 109, 136, 136, 136, 136, 143, 143, 145, 145, 159, 159, 160, 160, 173, 173, 173, 173, 190, 190, 192, 192, 204, 204, 208, 208, 228, 228, 231, 231, 250, 250, 256, 256, 265, 265, 267, 267, 276, 276, 276, 276, 292, 292, 302, 302, 309, 309, 311, 311, 388, 388, 388, 388]}, "dispersion_cm-1": {"(ζ, 0, 0)": {"ζ = 0": [0, 0, 0, 27, 28, 30, 34, 40, 42, 43, 54, 58, 60, 67, 72, 80, 82, 84, 85, 97, 103, 108, 132, 134, 140, 142, 164, 165, 169, 175, 175, 175, 179, 181, 188, 190, 195, 198, 198, 199, 199, 210, 214, 216, 216, 223, 240, 247, 252, 257, 257, 258, 258, 259, 260, 261, 262, 263, 275, 291, 293, 294, 301, 302, 313, 313, 367, 382, 384, 388, 390, 406], "ζ = 1/4*": [19, 27, 27, 28, 30, 33, 40, 45, 45, 49, 52, 59, 61, 73, 76, 79, 79, 80, 80, 88, 104, 105, 130, 132, 137, 146, 160, 164, 164, 164, 175, 175, 180, 182, 189, 190, 192, 196, 198, 201, 206, 207, 216, 220, 220, 227, 239, 247, 249, 255, 257, 258, 259, 259, 260, 264, 271, 272, 278, 292, 294, 302, 302, 306, 309, 317, 350, 362, 384, 386, 399, 405], "ζ = 1/2": [27, 27, 27, 27, 43, 43, 46, 46, 53, 53, 58, 58, 63, 63, 66, 66, 83, 83, 91, 91, 114, 114, 115, 115, 143, 143, 151, 151, 164, 164, 175, 175, 183, 183, 185, 185, 192, 192, 198, 198, 208, 208, 222, 222, 231, 231, 241, 241, 249, 249, 258, 258, 259, 259, 265, 265, 276, 276, 284, 284, 302, 302, 304, 304, 325, 325, 330, 330, 386, 386, 405, 405]}, "(0, ζ, 0)": {"ζ = 0": [0, 0, 0, 27, 28, 30, 34, 40, 42, 45, 54, 58, 60, 66, 72, 80, 81, 84, 85, 97, 103, 108, 127, 132, 140, 142, 164, 168, 169, 175, 175, 179, 181, 188, 190, 192, 195, 198, 198, 199, 199, 210, 214, 216, 216, 223, 240, 242, 250, 257, 258, 258, 259, 260, 260, 261, 263, 275, 281, 291, 293, 294, 301, 302, 313, 313, 360, 382, 382, 388, 390, 403], "ζ = 1/4*": [31, 36, 44, 46, 46, 50, 52, 55, 56, 60, 63, 74, 79, 79, 87, 93, 94, 95, 119, 121, 125, 129, 134, 135, 140, 142, 153, 154, 158, 161, 163, 165, 183, 183, 184, 185, 191, 193, 205, 206, 207, 208, 212, 215, 218, 221, 236, 239, 243, 248, 248, 248, 250, 264, 266, 270, 272, 275, 279, 293, 297, 298, 305, 308, 311, 324, 337, 340, 382, 382, 384, 385], "ζ = 1/2": [45, 45, 46, 46, 54, 54, 64, 64, 71, 71, 79, 79, 102, 102, 106, 106, 108, 108, 109, 109, 136, 136, 136, 136, 143, 143, 145, 145, 159, 159, 160, 160, 173, 173, 173, 173, 190, 190, 192, 192, 204, 204, 208, 208, 228, 228, 231, 231, 250, 250, 256, 256, 265, 265, 267, 267, 276, 276, 276, 276, 292, 292, 302, 302, 309, 309, 311, 311, 388, 388, 388, 388]}, "(0, 0, ζ)": {"ζ = 0": [0, 0, 0, 27, 28, 30, 34, 41, 42, 43, 54, 58, 60, 66, 80, 81, 84, 85, 85, 101, 103, 108, 127, 132, 141, 142, 164, 165, 169, 175, 175, 175, 179, 181, 190, 191, 192, 195, 198, 199, 199, 202, 210, 214, 216, 216, 223, 240, 250, 257, 258, 258, 259, 259, 260, 260, 261, 268, 281, 282, 291, 294, 301, 302, 313, 313, 382, 382, 383, 388, 403, 407], "ζ = 1/4*": [8, 10, 16, 22, 30, 30, 31, 36, 42, 44, 51, 60, 61, 68, 76, 83, 85, 85, 87, 98, 105, 108, 127, 131, 141, 142, 164, 165, 170, 174, 175, 175, 179, 181, 191, 191, 192, 196, 197, 199, 199, 200, 212, 214, 216, 216, 225, 236, 253, 257, 258, 258, 259, 259, 260, 260, 261, 266, 281, 282, 291, 294, 301, 302, 313, 313, 382, 382, 383, 387, 404, 406], "ζ = 1/2": [15, 15, 21, 21, 30, 30, 31, 31, 40, 40, 58, 58, 64, 64, 79, 79, 85, 85, 93, 93, 107, 107, 129, 129, 142, 142, 165, 165, 172, 172, 175, 175, 180, 180, 191, 191, 195, 195, 196, 196, 199, 199, 213, 213, 216, 216, 230, 230, 257, 257, 258, 258, 259, 259, 260, 260, 263, 263, 282, 282, 292, 292, 302, 302, 313, 313, 382, 382, 385, 385, 405, 405]}}, "density_of_states": {"bin_width_cm-1": 25, "percent_of_modes": [0, 8, 9, 7, 5, 7, 7, 9, 9, 6, 11, 6, 7, 1, 0, 5, 0]}, "mean_frequency_cm-1": 189, "mean_frequency_by_element_cm-1": {"Fr": 59, "La": 141, "F": 233}, "debye_temperature_of_the_mean_frequency_K": 362, "widest_gap_cm-1": 0, "zero_point_energy_meV_per_atom": 35.1, "vibrational_free_energy_meV_per_atom": {"50 K": 34, "100 K": 30, "200 K": 11, "298 K": -18, "600 K": -150, "1000 K": -383}, "vibrational_entropy_J_per_K_mol_atoms": {"50 K": 4.4, "100 K": 11.7, "200 K": 24.1, "298 K": 32.9, "600 K": 49.5, "1000 K": 62.1}, "isochoric_heat_capacity_J_per_K_mol_atoms": {"50 K": 6.9, "100 K": 14.3, "200 K": 20.9, "298 K": 22.9, "600 K": 24.4, "1000 K": 24.8}, "isochoric_specific_heat_at_298_K_J_per_g_K": 0.314, "mean_on_site_force_constant_N_per_m": {"Fr": 55, "La": 209, "F": 68}, "rms_displacement_along_one_axis_at_298_K_Å": {"Fr": 0.121, "La": 0.084, "F": 0.119}, "rms_displacement_along_one_axis_at_0_K_Å": {"Fr": 0.039, "La": 0.034, "F": 0.067}, "rms_displacement_by_axis_at_298_K_Å": {"Fr": {"a": 0.107, "b": 0.131, "c": 0.124}, "La": {"a": 0.085, "b": 0.078, "c": 0.09}, "F": {"a": 0.122, "b": 0.116, "c": 0.12}}}, "structure": {"cell": {"a": 6.706, "b": 3.904, "c": 17.182}, "sites": [["Fr", "4c", 0.229, 0.25, 0.1966], ["La", "4c", 0.2526, 0.25, 0.9475], ["F", "4c", 0.1086, 0.25, 0.8247], ["F", "4c", 0.1184, 0.25, 0.3801], ["F", "4c", 0.1287, 0.25, 0.5369], ["F", "4c", 0.4919, 0.25, 0.4495]], "relaxed_in": "r²SCAN", "starting_structure": "a guess, made by putting other elements into another crystal's structure, with its cell estimated from like compounds, by learned potentials and a fit to DFT's volumes"}, "ground_state": {"method": "r²SCAN", "program": "dft", "energy_above_hull_meV_per_atom": 0, "magnetic_order": "none"}, "notes_on_the_results": {"notes": ["The zone's boundary is listed only where a wave doubles the cell. The softest mode there has 55% of its kinetic energy on Fr, 29% on La and 16% on F, and moves the atoms mostly along b.", "The spectrum has no gap wider than 6 cm⁻¹."]}, "run_times": {"this_property": ["r²SCAN single point (24 atoms, 48 k-points): 1.9 min on 4 vCPUs (Intel Xeon).", "r²SCAN single point, 98 runs: from 33 s (24 atoms, 48 k-points) to 4.0 min (48 atoms, 24 k-points) on 16 vCPUs, summing to 3.8 h.", "r²SCAN DFPT permittivity and Born charges with their ground state (24 atoms, 24 k-points): 4.8 min on 16 vCPUs (Intel Xeon).", "phonopy, phonon spectrum and thermal properties from given force constants (24 atoms): 5 s on 4 vCPUs (AMD EPYC).", "phonopy, phonon density of states from given force constants (24 atoms): 3 s on 4 vCPUs (AMD EPYC).", "phonopy, phonon dispersion from given force constants (24 atoms): 1 s on 4 vCPUs (AMD EPYC).", "Together these used 63 vCPU-hours."]}}